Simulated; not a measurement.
{"series": "Clusters of 5 Al atoms", "what_changes": "the substrate", "about": "These values are gathered from the members' own records, and the series may have further members that aren't given here. A pair of members is compared in the methods that have both. The methods disagree on it if two put it in opposite orders, each by more than any stated margin, and it's otherwise too close to tell if one is within that margin. Signs are counted likewise. A percentage is null where the mean size is within the margin. Agreement between methods doesn't show that they're right.", "quantities": [{"quantity": "heaped less flat, for the whole cluster (positive if flat is lower), in eV", "methods_and_checks": ["Slab DFT in our DFT code, on the lowest flat and heaped clusters that a search with learned potentials and DFT found. Each semilocal method relaxed those, and any hybrid's or VASP's values are single points. A positive binding is a gain. One that breaks or much stretches a bond of the slab counts as reacted, and is used only where no other was found, or where most clusters react. A cluster is heaped if an atom sits on top of others, or stands over 1.2 Å above one and clearly further from the slab, so an upright one counts. Any other is called flat, and can be tilted, puckered or even three-dimensional. Either may be a saddle. This method missed our own marks against measurements. In r²SCAN+rVV10, dimers' binding on metals had a median error of 47% (0.09 eV; always guessing the measured median gives 34%), too strong in 6 of 14, with the right sign in 10 of 11 changes over 0.1 eV. Lone atoms' binding, nearly all on metals, had a median error of 26% (0.53 eV; always guessing the measured median gives 15%), too strong in 21 of 26, with the right sign in 48 of 62 changes over 0.1 eV. Whether the flat cluster of six is the lower gave the observed wetting in 50 of 59 pairs, and wrongly said 'wets' in 9 and 'does not wet' in 0, while guessing that metals alone are wetted gets 50. No nitride, silica or passivated face was among these. The search can miss a form's lowest cluster, and the slab, its mesh or a sheet's cell can be too small. A search of twice the effort from another seed, on 25 random pairs whose surface mostly stays intact, ended over 0.1 eV lower for 8 of 129 structures and as much higher for 1 (by at most 1.2 eV, or 11% of that one's binding against free atoms). It found 6 forms that the first hadn't, and missed 3. With a denser mesh (and a metal one layer thicker) or a wider sheet, the binding per atom of 12 clusters of four against free atoms moved by at most 0.09 eV (2%). Heaped less flat moved by at most 0.11 eV (10% of its mean size), but for one case whose new search missed the lowest heap, by 2.0 eV."], "members": [{"member": "4H-SiC(0001), with one H on each top Si atom", "note": "A reacted structure lies 0.5 eV lower in r²SCAN+rVV10. In PBEsol its lone adatom is another, from a wider search. Its own record lists doubts.", "PBEsol": -0.26, "rev-vdW-DF2": -0.1}, {"member": "Ag(111)", "r²SCAN+rVV10": 0.63, "RPBE": 0.45, "PBEsol": 0.6}, {"member": "Al(111)", "r²SCAN+rVV10": 0.48, "RPBE": 0.35, "PBEsol": 0.44}, {"member": "Co(0001)", "note": "Its own record lists doubts.", "RPBE": 0.69, "r²SCAN+rVV10": 0.76}, {"member": "Cu(100)", "note": "Its own record lists doubts.", "r²SCAN+rVV10": 0.27, "RPBE": 0.07, "PBEsol": 0.31}, {"member": "Cu(111)", "note": "Its own record lists doubts.", "r²SCAN+rVV10": 0.65, "RPBE": 0.5}, {"member": "Ir(111)", "note": "Its own record lists doubts.", "r²SCAN+rVV10": 1.68, "RPBE": 1.34, "PBEsol": 1.6}, {"member": "Mo(110)", "r²SCAN+rVV10": 0.95, "RPBE": 0.75, "PBEsol": 0.95}, {"member": "Pt(111)", "note": "Its own record lists doubts.", "r²SCAN+rVV10": 1.81, "RPBE": 1.38, "PBEsol": 1.71}, {"member": "Rh(111)", "note": "Its own record lists doubts.", "PBEsol": 2.06, "r²SCAN+rVV10": 2.08, "RPBE": 1.69}, {"member": "Ru(0001)", "note": "Its own record lists doubts.", "r²SCAN+rVV10": 1.96, "RPBE": 1.58, "PBEsol": 1.92}, {"member": "Ru(0001), with a full layer of H in fcc hollows", "note": "A reacted structure lies 0.5 eV lower in r²SCAN+rVV10. Its own record lists doubts.", "r²SCAN+rVV10": 0.39, "RPBE": 0.17, "PBEsol": 0.58}, {"member": "Ru(0001), with a quarter layer of O in hcp hollows (2×2)", "note": "A reacted structure lies 4.3 eV lower in r²SCAN+rVV10. Its own record lists doubts.", "r²SCAN+rVV10": 1.08, "RPBE": 0.8, "PBEsol": 1.13}, {"member": "Si(111), with one CH₃ on each top Si atom", "note": "A cluster on top may be only metastable, and bindings can't be compared between metals here. Its own record lists doubts.", "r²SCAN+rVV10": 0.03, "PBEsol": -0.06, "rev-vdW-DF2": -0.03}, {"member": "Si(111), with one H on each top Si atom", "note": "A reacted structure lies 2.6 eV lower in r²SCAN+rVV10. Its own record lists doubts.", "r²SCAN+rVV10": -0.11, "rev-vdW-DF2": -0.2}, {"member": "Ta(110)", "r²SCAN+rVV10": 0.49, "RPBE": 0.31, "PBEsol": 0.48}, {"member": "Ti(0001)", "note": "Its own record lists doubts.", "PBEsol": 1.37, "r²SCAN+rVV10": 1.34, "RPBE": 1.28}, {"member": "TiN(111), with a full layer of NH in the places of the next N", "note": "A reacted structure lies 2.7 eV lower in r²SCAN+rVV10. Its own record lists doubts.", "r²SCAN+rVV10": -1.43, "RPBE": -1.74, "PBEsol": -0.94}, {"member": "TiN(111), with a full layer of O in the places of the next N", "note": "Its flat form's atoms differ in height by 1.0 Å, so that form isn't a level layer. Its own record lists doubts.", "r²SCAN+rVV10": -0.32, "RPBE": -0.36, "PBEsol": -0.23}, {"member": "W(110)", "r²SCAN+rVV10": 0.99, "RPBE": 0.77, "PBEsol": 0.96}, {"member": "a free monolayer of MoS₂, with one top S in 16 missing", "note": "Its flat form's atoms differ in height by 1.9 Å, so that form isn't a level layer. Its own record lists doubts.", "r²SCAN+rVV10": -0.16, "PBEsol": -0.08, "rev-vdW-DF2": 0.04}, {"member": "bare C54-TiSi₂(001)", "note": "Its own record lists doubts.", "r²SCAN+rVV10": 1.37, "RPBE": 1.05, "PBEsol": 1.33}, {"member": "bare CoSi₂(111), ending in a Si–Co–Si trilayer", "note": "Its flat form's atoms differ in height by 0.8 Å, so that form isn't a level layer.", "r²SCAN+rVV10": 1.3, "RPBE": 0.95}, {"member": "bare GaAs(110)", "note": "Its flat form's atoms differ in height by 1.4 Å, so that form isn't a level layer. Its own record lists doubts.", "r²SCAN+rVV10": 0.74, "PBEsol": 0.7, "rev-vdW-DF2": 0.68}, {"member": "bare GaN(10-10)", "note": "Its own record lists doubts.", "r²SCAN+rVV10": 0.9, "PBEsol": 0.82, "rev-vdW-DF2": 1.18}, {"member": "bare InP(110)", "note": "Its flat form's atoms differ in height by 1.3 Å, so that form isn't a level layer. Its own record lists doubts.", "r²SCAN+rVV10": 0.42, "PBEsol": 0.21, "rev-vdW-DF2": 0.2}, {"member": "bare MgO(100)", "note": "Its own record lists doubts.", "r²SCAN+rVV10": -0.34, "PBEsol": -0.43, "rev-vdW-DF2": -0.27}, {"member": "bare RuAl(110)", "note": "Its own record lists doubts.", "PBEsol": 1.2, "r²SCAN+rVV10": 1.28, "RPBE": 0.85}, {"member": "bare RuO₂(110)", "note": "Its flat form's atoms differ in height by 1.0 Å, so that form isn't a level layer. A reacted structure lies 4.5 eV lower in PBEsol. Its own record lists doubts.", "PBEsol": 0.51, "r²SCAN+rVV10": 0.83, "RPBE": 1.01}, {"member": "bare Si(100), with buckled dimers (p(2×2))", "note": "Its flat form's atoms differ in height by 1.0 Å, so that form isn't a level layer. In rev-vdW-DF2 its lone adatom is another, from a wider search. Its own record lists doubts.", "r²SCAN+rVV10": 1.73, "PBEsol": 1.72, "rev-vdW-DF2": 1.78}, {"member": "bare TaC(100)", "note": "Its own record lists doubts.", "r²SCAN+rVV10": 0.03, "RPBE": -0.13, "PBEsol": 0.03}, {"member": "bare TiC(100)", "note": "Its own record lists doubts.", "r²SCAN+rVV10": 0.82, "RPBE": 0.65, "PBEsol": 0.86}, {"member": "bare TiN(100)", "note": "Its own record lists doubts.", "r²SCAN+rVV10": 0.37, "RPBE": 0.08, "PBEsol": 0.31}, {"member": "bare TiN(111), ending in Ti", "note": "Its own record lists doubts.", "PBEsol": 1.38, "r²SCAN+rVV10": 1.39, "RPBE": 1.17}, {"member": "bare ZrN(100)", "note": "Its own record lists doubts.", "r²SCAN+rVV10": 0.59, "RPBE": 0.21, "PBEsol": 0.4}, {"member": "bare cubic TaN(100), distorted", "note": "Its own record lists doubts.", "PBEsol": 0.14, "r²SCAN+rVV10": 0.3, "RPBE": -0.09}, {"member": "bare monoclinic HfO₂(-111)", "note": "Its flat form's atoms differ in height by 1.1 Å, so that form isn't a level layer. Its own record lists doubts.", "r²SCAN+rVV10": -0.34, "PBEsol": -0.47, "rev-vdW-DF2": -0.24}, {"member": "bare tetragonal W₂N(001), of the β-Mo₂N type", "note": "Its own record lists doubts.", "PBEsol": 1.34, "r²SCAN+rVV10": 1.34, "RPBE": 0.8}, {"member": "bare α-Al₂O₃(0001)", "note": "Its flat form's atoms differ in height by 1.9 Å, so that form isn't a level layer.", "r²SCAN+rVV10": -0.08, "PBEsol": -0.14, "rev-vdW-DF2": -0.1}, {"member": "bare β-Mo₂N(001)", "note": "Its own record lists doubts.", "PBEsol": 1.1, "r²SCAN+rVV10": 1.0, "RPBE": 0.53}, {"member": "bare β-Si₃N₄(0001)", "note": "Its own record lists doubts.", "r²SCAN+rVV10": 0.68, "PBEsol": 0.63}, {"member": "graphene", "note": "Its own record lists doubts.", "r²SCAN+rVV10": 0.14, "PBEsol": -0.3, "rev-vdW-DF2": -0.03}, {"member": "hydroxylated monoclinic HfO₂(-111), with 2.3 terminal OH and 2.3 bridging OH per nm²", "note": "Its own record lists doubts.", "r²SCAN+rVV10": -1.04, "PBEsol": -0.88, "rev-vdW-DF2": -0.84}, {"member": "hydroxylated α-Al₂O₃(0001), with 15.3 bridging OH per nm²", "note": "A reacted structure lies 1.0 eV lower in r²SCAN+rVV10. In PBEsol its lone adatom is another, from a wider search. Its own record lists doubts.", "r²SCAN+rVV10": -1.29, "PBEsol": -1.05, "rev-vdW-DF2": -1.04}, {"member": "monolayer 1T-HfS₂", "note": "Its own record lists doubts.", "PBEsol": -0.13, "rev-vdW-DF2": 0.13}, {"member": "monolayer 1T-PtSe₂", "note": "Its flat form's atoms differ in height by 1.0 Å, so that form isn't a level layer. A reacted structure lies 6.3 eV lower in r²SCAN+rVV10. Its own record lists doubts.", "PBEsol": -0.04, "rev-vdW-DF2": 0.04}, {"member": "monolayer 1T-SnS₂", "note": "A reacted structure lies 7.0 eV lower in r²SCAN+rVV10. Its own record lists doubts.", "r²SCAN+rVV10": -0.21, "PBEsol": -0.18, "rev-vdW-DF2": -0.24}, {"member": "monolayer MoSe₂", "r²SCAN+rVV10": -0.03, "PBEsol": -0.29, "rev-vdW-DF2": -0.09}, {"member": "monolayer MoS₂", "note": "Its own record lists doubts.", "r²SCAN+rVV10": 0.1, "PBEsol": -0.18, "rev-vdW-DF2": 0.05}, {"member": "monolayer MoTe₂", "note": "Its own record lists doubts.", "r²SCAN+rVV10": -0.08, "PBEsol": -0.17, "rev-vdW-DF2": -0.11}, {"member": "monolayer WSe₂", "note": "Its own record lists doubts.", "r²SCAN+rVV10": -0.1, "PBEsol": -0.33, "rev-vdW-DF2": -0.16}, {"member": "monolayer WS₂", "note": "Its own record lists doubts.", "r²SCAN+rVV10": 0.01, "PBEsol": -0.21}, {"member": "monolayer h-BN", "r²SCAN+rVV10": 0.08, "PBEsol": -0.03}, {"member": "α-cristobalite SiO₂(101) with 2.4 OSiMe₃ and 2.4 OH per nm²", "note": "Its flat form's atoms differ in height by 1.0 Å, so that form isn't a level layer. Its heaped form reaches 3.7 Å deeper than the flat one, into the surface or a hollow of it, and so isn't a mound on top. A reacted structure lies 1.3 eV lower in r²SCAN+rVV10. Its own record lists doubts.", "r²SCAN+rVV10": -0.44, "PBEsol": -0.29, "rev-vdW-DF2": -0.35}, {"member": "α-cristobalite SiO₂(101) with 4.9 F per nm²", "note": "Its flat form's atoms differ in height by 0.8 Å, so that form isn't a level layer. A reacted structure lies 1.3 eV lower in r²SCAN+rVV10. Its own record lists doubts.", "r²SCAN+rVV10": 0.07, "PBEsol": 0.01, "rev-vdW-DF2": 0.03}, {"member": "α-cristobalite SiO₂(101) with 4.9 single silanols per nm²", "note": "A reacted structure lies 0.3 eV lower in r²SCAN+rVV10. Its own record lists doubts.", "r²SCAN+rVV10": -0.06, "PBEsol": -0.2, "rev-vdW-DF2": -0.18}, {"member": "β-Si₃N₄(10-10) with 4.5 NH₂ and 4.5 NH per nm²", "note": "Its flat form's atoms differ in height by 1.2 Å, so that form isn't a level layer. Its own record lists doubts.", "r²SCAN+rVV10": -0.31, "PBEsol": -0.36, "rev-vdW-DF2": -0.44}, {"member": "θ-TaN(0001), with a full layer of NH in the places of the next N", "note": "Its flat form's atoms differ in height by 0.9 Å, so that form isn't a level layer. A reacted structure lies 1.8 eV lower in PBEsol. Its own record lists doubts.", "PBEsol": -2.16, "r²SCAN+rVV10": -2.3, "RPBE": -2.67}]}, {"quantity": "binding per atom, against lone adatoms, in eV", "methods_and_checks": ["Slab DFT in our DFT code, on the lowest flat and heaped clusters that a search with learned potentials and DFT found. Each semilocal method relaxed those, and any hybrid's or VASP's values are single points. A positive binding is a gain. One that breaks or much stretches a bond of the slab counts as reacted, and is used only where no other was found, or where most clusters react. A cluster is heaped if an atom sits on top of others, or stands over 1.2 Å above one and clearly further from the slab, so an upright one counts. Any other is called flat, and can be tilted, puckered or even three-dimensional. Either may be a saddle. This method missed our own marks against measurements. In r²SCAN+rVV10, dimers' binding on metals had a median error of 47% (0.09 eV; always guessing the measured median gives 34%), too strong in 6 of 14, with the right sign in 10 of 11 changes over 0.1 eV. Lone atoms' binding, nearly all on metals, had a median error of 26% (0.53 eV; always guessing the measured median gives 15%), too strong in 21 of 26, with the right sign in 48 of 62 changes over 0.1 eV. Whether the flat cluster of six is the lower gave the observed wetting in 50 of 59 pairs, and wrongly said 'wets' in 9 and 'does not wet' in 0, while guessing that metals alone are wetted gets 50. No nitride, silica or passivated face was among these. The search can miss a form's lowest cluster, and the slab, its mesh or a sheet's cell can be too small. A search of twice the effort from another seed, on 25 random pairs whose surface mostly stays intact, ended over 0.1 eV lower for 8 of 129 structures and as much higher for 1 (by at most 1.2 eV, or 11% of that one's binding against free atoms). It found 6 forms that the first hadn't, and missed 3. With a denser mesh (and a metal one layer thicker) or a wider sheet, the binding per atom of 12 clusters of four against free atoms moved by at most 0.09 eV (2%). Heaped less flat moved by at most 0.11 eV (10% of its mean size), but for one case whose new search missed the lowest heap, by 2.0 eV."], "members": [{"member": "4H-SiC(0001), with one H on each top Si atom", "note": "A reacted structure lies 0.5 eV lower in r²SCAN+rVV10. In PBEsol its lone adatom is another, from a wider search. Its own record lists doubts.", "r²SCAN+rVV10": 1.65, "PBEsol": 1.44, "rev-vdW-DF2": 1.42}, {"member": "Ag(111)", "r²SCAN+rVV10": 0.73, "RPBE": 0.69, "PBEsol": 0.6}, {"member": "Al(111)", "r²SCAN+rVV10": 0.49, "RPBE": 0.41, "PBEsol": 0.46}, {"member": "Co(0001)", "note": "Its own record lists doubts.", "RPBE": 0.38, "r²SCAN+rVV10": 0.23}, {"member": "Cu(100)", "note": "Its own record lists doubts.", "r²SCAN+rVV10": 0.22, "RPBE": 0.22, "PBEsol": 0.2}, {"member": "Cu(111)", "note": "Its own record lists doubts.", "r²SCAN+rVV10": 0.45, "RPBE": 0.43, "PBEsol": 0.44}, {"member": "Ir(111)", "note": "Its own record lists doubts.", "r²SCAN+rVV10": 0.17, "RPBE": 0.18, "PBEsol": 0.18}, {"member": "Mo(110)", "r²SCAN+rVV10": 0.32, "RPBE": 0.29, "PBEsol": 0.31}, {"member": "Pt(111)", "note": "Its own record lists doubts.", "r²SCAN+rVV10": -0.14, "RPBE": -0.12, "PBEsol": -0.11}, {"member": "Rh(111)", "note": "Its own record lists doubts.", "PBEsol": 0.18, "r²SCAN+rVV10": 0.17, "RPBE": 0.18}, {"member": "Ru(0001)", "note": "Its own record lists doubts.", "r²SCAN+rVV10": 0.2, "RPBE": 0.21, "PBEsol": 0.22}, {"member": "Ru(0001), with a full layer of H in fcc hollows", "note": "A reacted structure lies 0.5 eV lower in r²SCAN+rVV10. Its own record lists doubts.", "r²SCAN+rVV10": 0.52, "RPBE": 0.49, "PBEsol": 0.54}, {"member": "Ru(0001), with a quarter layer of O in hcp hollows (2×2)", "note": "A reacted structure lies 4.3 eV lower in r²SCAN+rVV10. Its own record lists doubts.", "r²SCAN+rVV10": 0.16, "RPBE": 0.15, "PBEsol": 0.18}, {"member": "Si(111), with one CH₃ on each top Si atom", "note": "A cluster on top may be only metastable, and bindings can't be compared between metals here. Its own record lists doubts.", "r²SCAN+rVV10": 1.72, "PBEsol": 1.75, "rev-vdW-DF2": 1.56}, {"member": "Si(111), with one H on each top Si atom", "note": "A reacted structure lies 2.6 eV lower in r²SCAN+rVV10. Its own record lists doubts.", "r²SCAN+rVV10": 1.16, "rev-vdW-DF2": 0.98}, {"member": "Ta(110)", "r²SCAN+rVV10": 0.34, "RPBE": 0.32, "PBEsol": 0.39}, {"member": "Ti(0001)", "note": "Its own record lists doubts.", "PBEsol": 0.29, "r²SCAN+rVV10": 0.39, "RPBE": 0.26}, {"member": "TiN(111), with a full layer of F in the places of the next N", "note": "A reacted structure lies 4.8 eV lower in r²SCAN+rVV10. Its own record lists doubts.", "r²SCAN+rVV10": 0.9, "RPBE": 0.68, "PBEsol": 0.79}, {"member": "TiN(111), with a full layer of NH in the places of the next N", "note": "A reacted structure lies 2.7 eV lower in r²SCAN+rVV10. Its own record lists doubts.", "r²SCAN+rVV10": -0.26, "RPBE": -0.14, "PBEsol": -0.33}, {"member": "TiN(111), with a full layer of O in the places of the next N", "note": "Its flat form's atoms differ in height by 1.0 Å, so that form isn't a level layer. Its own record lists doubts.", "r²SCAN+rVV10": -0.23, "RPBE": -0.13, "PBEsol": -0.16}, {"member": "W(110)", "r²SCAN+rVV10": 0.34, "RPBE": 0.32, "PBEsol": 0.35}, {"member": "a free monolayer of MoS₂, with one top S in 16 missing", "note": "The lone adatom sits in the cell's one vacancy, so a binding against lone adatoms or smaller clusters sets one cluster on one vacancy against parts that each have their own. It's far weaker than the binding of an atom that arrives over the perfect sheet, and a negative value doesn't mean that the atoms repel. Its flat form's atoms differ in height by 1.9 Å, so that form isn't a level layer. Its own record lists doubts.", "r²SCAN+rVV10": -0.12, "PBEsol": 0.04, "rev-vdW-DF2": 0.07}, {"member": "bare C54-TiSi₂(001)", "note": "Its own record lists doubts.", "r²SCAN+rVV10": 0.42, "RPBE": 0.41, "PBEsol": 0.45}, {"member": "bare CoSi₂(111), ending in a Si–Co–Si trilayer", "note": "Its flat form's atoms differ in height by 0.8 Å, so that form isn't a level layer.", "r²SCAN+rVV10": -0.67, "RPBE": -0.46}, {"member": "bare GaAs(110)", "note": "Its flat form's atoms differ in height by 1.4 Å, so that form isn't a level layer. Its own record lists doubts.", "r²SCAN+rVV10": 0.7, "PBEsol": 0.56, "rev-vdW-DF2": 0.6}, {"member": "bare GaN(10-10)", "note": "Its own record lists doubts.", "r²SCAN+rVV10": 0.65, "PBEsol": 0.75}, {"member": "bare Ge(100), with buckled dimers (p(2×2))", "note": "Its flat form's atoms differ in height by 0.9 Å, so that form isn't a level layer. Its own record lists doubts.", "r²SCAN+rVV10": 0.55, "PBEsol": 0.57, "rev-vdW-DF2": 0.57}, {"member": "bare InP(110)", "note": "Its flat form's atoms differ in height by 1.3 Å, so that form isn't a level layer. Its own record lists doubts.", "r²SCAN+rVV10": 0.51, "PBEsol": 0.44, "rev-vdW-DF2": 0.41}, {"member": "bare MgO(100)", "note": "Its own record lists doubts.", "r²SCAN+rVV10": 1.15, "PBEsol": 1.28, "rev-vdW-DF2": 1.09}, {"member": "bare RuAl(110)", "note": "Its own record lists doubts.", "PBEsol": -0.03, "RPBE": 0.0}, {"member": "bare RuO₂(110)", "note": "Its flat form's atoms differ in height by 1.0 Å, so that form isn't a level layer. A reacted structure lies 4.5 eV lower in PBEsol. Its own record lists doubts.", "PBEsol": 0.22, "r²SCAN+rVV10": 0.0, "RPBE": 0.14}, {"member": "bare Si(100), with buckled dimers (p(2×2))", "note": "Its flat form's atoms differ in height by 1.0 Å, so that form isn't a level layer. In rev-vdW-DF2 its lone adatom is another, from a wider search. Its own record lists doubts.", "r²SCAN+rVV10": 0.61, "PBEsol": 0.48, "rev-vdW-DF2": 0.52}, {"member": "bare TaC(100)", "note": "Its own record lists doubts.", "r²SCAN+rVV10": 0.29, "RPBE": 0.33, "PBEsol": 0.32}, {"member": "bare TiC(100)", "note": "Its own record lists doubts.", "r²SCAN+rVV10": 0.84, "RPBE": 0.76, "PBEsol": 0.88}, {"member": "bare TiN(100)", "note": "Its own record lists doubts.", "r²SCAN+rVV10": 0.57, "RPBE": 0.57, "PBEsol": 0.63}, {"member": "bare TiN(111), ending in Ti", "note": "Its own record lists doubts.", "PBEsol": 0.57, "r²SCAN+rVV10": 0.56, "RPBE": 0.51}, {"member": "bare WC(0001), ending in W", "note": "In PBEsol and RPBE a structure is from another search. Its own record lists doubts.", "r²SCAN+rVV10": 0.93, "RPBE": 0.9, "PBEsol": 0.99}, {"member": "bare ZrN(100)", "note": "Its own record lists doubts.", "r²SCAN+rVV10": 0.18, "RPBE": 0.26, "PBEsol": 0.33}, {"member": "bare cubic TaN(100), distorted", "note": "Its own record lists doubts.", "PBEsol": 0.25, "r²SCAN+rVV10": 0.19, "RPBE": 0.19}, {"member": "bare monoclinic HfO₂(-111)", "note": "Its flat form's atoms differ in height by 1.1 Å, so that form isn't a level layer. Its own record lists doubts.", "r²SCAN+rVV10": 0.54, "PBEsol": 0.59, "rev-vdW-DF2": 0.49}, {"member": "bare rutile TiO₂(110)", "note": "The cluster that the energies use lies wholly beneath the slab's top layer, so they say nothing of how the metal binds to this surface or wets it. Its own record lists doubts.", "r²SCAN+rVV10": -0.43, "PBEsol": -0.66}, {"member": "bare tetragonal W₂N(001), of the β-Mo₂N type", "note": "Its own record lists doubts.", "PBEsol": 0.06, "r²SCAN+rVV10": 0.08, "RPBE": 0.05}, {"member": "bare α-Al₂O₃(0001)", "note": "Its flat form's atoms differ in height by 1.9 Å, so that form isn't a level layer.", "r²SCAN+rVV10": 0.41, "PBEsol": 0.54, "rev-vdW-DF2": 0.38}, {"member": "bare β-Mo₂N(001)", "note": "Its own record lists doubts.", "PBEsol": 0.2, "r²SCAN+rVV10": 0.24, "RPBE": 0.22}, {"member": "bare β-Si₃N₄(0001)", "note": "Its own record lists doubts.", "r²SCAN+rVV10": -0.68, "PBEsol": -0.38, "rev-vdW-DF2": -0.27}, {"member": "bare θ-TaN(0001), ending in Ta", "note": "Its own record lists doubts.", "PBEsol": 0.54, "r²SCAN+rVV10": 0.45, "RPBE": 0.46}, {"member": "graphene", "note": "Its own record lists doubts.", "r²SCAN+rVV10": 0.97, "PBEsol": 0.8, "rev-vdW-DF2": 0.73}, {"member": "hydroxylated monoclinic HfO₂(-111), with 2.3 terminal OH and 2.3 bridging OH per nm²", "note": "Its own record lists doubts.", "r²SCAN+rVV10": 0.35, "PBEsol": 0.47, "rev-vdW-DF2": 0.35}, {"member": "hydroxylated α-Al₂O₃(0001), with 15.3 bridging OH per nm²", "note": "A reacted structure lies 1.0 eV lower in r²SCAN+rVV10. In PBEsol its lone adatom is another, from a wider search. Its own record lists doubts.", "r²SCAN+rVV10": 1.18, "PBEsol": 1.16, "rev-vdW-DF2": 1.05}, {"member": "monolayer 1T-HfS₂", "note": "Its own record lists doubts.", "r²SCAN+rVV10": 0.08, "PBEsol": -0.06, "rev-vdW-DF2": -0.13}, {"member": "monolayer 1T-PtSe₂", "note": "Its flat form's atoms differ in height by 1.0 Å, so that form isn't a level layer. A reacted structure lies 6.3 eV lower in r²SCAN+rVV10. Its own record lists doubts.", "r²SCAN+rVV10": 0.51, "PBEsol": 0.4, "rev-vdW-DF2": 0.32}, {"member": "monolayer 1T-SnS₂", "note": "A reacted structure lies 7.0 eV lower in r²SCAN+rVV10. Its own record lists doubts.", "r²SCAN+rVV10": 0.38, "PBEsol": 0.15, "rev-vdW-DF2": 0.13}, {"member": "monolayer MoSe₂", "r²SCAN+rVV10": 0.79, "PBEsol": 0.78, "rev-vdW-DF2": 0.68}, {"member": "monolayer MoS₂", "note": "Its own record lists doubts.", "r²SCAN+rVV10": 0.71, "PBEsol": 0.72, "rev-vdW-DF2": 0.58}, {"member": "monolayer MoTe₂", "note": "Its own record lists doubts.", "r²SCAN+rVV10": 0.77, "PBEsol": 0.79, "rev-vdW-DF2": 0.73}, {"member": "monolayer WSe₂", "note": "Its own record lists doubts.", "r²SCAN+rVV10": 1.1, "PBEsol": 1.01, "rev-vdW-DF2": 0.91}, {"member": "monolayer WS₂", "note": "Its own record lists doubts.", "r²SCAN+rVV10": 1.03, "PBEsol": 0.95, "rev-vdW-DF2": 0.82}, {"member": "monolayer h-BN", "r²SCAN+rVV10": 1.69, "PBEsol": 1.66, "rev-vdW-DF2": 1.5}, {"member": "α-cristobalite SiO₂(101) with 2.4 OSiMe₃ and 2.4 OH per nm²", "note": "In r²SCAN+rVV10 the lone adatom has sunk into the surface, while 3 of the 5 atoms of the cluster that the energies use lie over 1.5 Å higher. So its bindings against lone adatoms include the cost of bringing those up, and don't say how atoms bind when they meet on top of the surface. Its flat form's atoms differ in height by 1.0 Å, so that form isn't a level layer. Its heaped form reaches 3.7 Å deeper than the flat one, into the surface or a hollow of it, and so isn't a mound on top. A reacted structure lies 1.3 eV lower in r²SCAN+rVV10. Its own record lists doubts.", "r²SCAN+rVV10": 1.21, "PBEsol": 1.28, "rev-vdW-DF2": 1.06}, {"member": "α-cristobalite SiO₂(101) with 4.9 F per nm²", "note": "Its flat form's atoms differ in height by 0.8 Å, so that form isn't a level layer. A reacted structure lies 1.3 eV lower in r²SCAN+rVV10. Its own record lists doubts.", "r²SCAN+rVV10": 1.69, "PBEsol": 1.82, "rev-vdW-DF2": 1.52}, {"member": "α-cristobalite SiO₂(101) with 4.9 single silanols per nm²", "note": "A reacted structure lies 0.3 eV lower in r²SCAN+rVV10. Its own record lists doubts.", "r²SCAN+rVV10": 1.38, "PBEsol": 1.37, "rev-vdW-DF2": 1.21}, {"member": "β-Si₃N₄(10-10) with 4.5 NH₂ and 4.5 NH per nm²", "note": "Its flat form's atoms differ in height by 1.2 Å, so that form isn't a level layer. Its own record lists doubts.", "r²SCAN+rVV10": 1.14, "PBEsol": 1.2, "rev-vdW-DF2": 1.01}, {"member": "θ-TaN(0001), with a full layer of NH in the places of the next N", "note": "Its flat form's atoms differ in height by 0.9 Å, so that form isn't a level layer. A reacted structure lies 1.8 eV lower in PBEsol. Its own record lists doubts.", "PBEsol": -0.47, "RPBE": -0.35}]}, {"quantity": "energy per atom over the bulk metal, in eV", "methods_and_checks": ["Slab DFT in our DFT code, on the lowest flat and heaped clusters that a search with learned potentials and DFT found. Each semilocal method relaxed those, and any hybrid's or VASP's values are single points. A positive binding is a gain. One that breaks or much stretches a bond of the slab counts as reacted, and is used only where no other was found, or where most clusters react. A cluster is heaped if an atom sits on top of others, or stands over 1.2 Å above one and clearly further from the slab, so an upright one counts. Any other is called flat, and can be tilted, puckered or even three-dimensional. Either may be a saddle. This method missed our own marks against measurements. In r²SCAN+rVV10, dimers' binding on metals had a median error of 47% (0.09 eV; always guessing the measured median gives 34%), too strong in 6 of 14, with the right sign in 10 of 11 changes over 0.1 eV. Lone atoms' binding, nearly all on metals, had a median error of 26% (0.53 eV; always guessing the measured median gives 15%), too strong in 21 of 26, with the right sign in 48 of 62 changes over 0.1 eV. Whether the flat cluster of six is the lower gave the observed wetting in 50 of 59 pairs, and wrongly said 'wets' in 9 and 'does not wet' in 0, while guessing that metals alone are wetted gets 50. No nitride, silica or passivated face was among these. The search can miss a form's lowest cluster, and the slab, its mesh or a sheet's cell can be too small. A search of twice the effort from another seed, on 25 random pairs whose surface mostly stays intact, ended over 0.1 eV lower for 8 of 129 structures and as much higher for 1 (by at most 1.2 eV, or 11% of that one's binding against free atoms). It found 6 forms that the first hadn't, and missed 3. With a denser mesh (and a metal one layer thicker) or a wider sheet, the binding per atom of 12 clusters of four against free atoms moved by at most 0.09 eV (2%). Heaped less flat moved by at most 0.11 eV (10% of its mean size), but for one case whose new search missed the lowest heap, by 2.0 eV."], "members": [{"member": "4H-SiC(0001), with one H on each top Si atom", "note": "A reacted structure lies 0.5 eV lower in r²SCAN+rVV10. In PBEsol its lone adatom is another, from a wider search. Its own record lists doubts.", "r²SCAN+rVV10": 1.79, "PBEsol": 1.75, "rev-vdW-DF2": 1.53}, {"member": "Ag(111)", "r²SCAN+rVV10": 0.37, "RPBE": 0.44, "PBEsol": 0.31}, {"member": "Al(111)", "r²SCAN+rVV10": 0.39, "RPBE": 0.3, "PBEsol": 0.37}, {"member": "Co(0001)", "note": "Its own record lists doubts.", "RPBE": -0.35, "r²SCAN+rVV10": -0.41}, {"member": "Cu(100)", "note": "Its own record lists doubts.", "r²SCAN+rVV10": -0.27, "RPBE": -0.1, "PBEsol": -0.24}, {"member": "Cu(111)", "note": "Its own record lists doubts.", "r²SCAN+rVV10": -0.04, "RPBE": 0.09, "PBEsol": -0.01}, {"member": "Ir(111)", "note": "Its own record lists doubts.", "r²SCAN+rVV10": -1.19, "RPBE": -0.96, "PBEsol": -1.08}, {"member": "Mo(110)", "r²SCAN+rVV10": -0.79, "RPBE": -0.67, "PBEsol": -0.72}, {"member": "Pt(111)", "note": "Its own record lists doubts.", "r²SCAN+rVV10": -1.4, "RPBE": -1.15, "PBEsol": -1.26}, {"member": "Rh(111)", "note": "Its own record lists doubts.", "PBEsol": -1.13, "r²SCAN+rVV10": -1.18, "RPBE": -0.98}, {"member": "Ru(0001)", "note": "Its own record lists doubts.", "r²SCAN+rVV10": -0.96, "RPBE": -0.78, "PBEsol": -0.91}, {"member": "Ru(0001), with a full layer of H in fcc hollows", "note": "A reacted structure lies 0.5 eV lower in r²SCAN+rVV10. Its own record lists doubts.", "r²SCAN+rVV10": 0.21, "RPBE": 0.33, "PBEsol": 0.16}, {"member": "Ru(0001), with a quarter layer of O in hcp hollows (2×2)", "note": "A reacted structure lies 4.3 eV lower in r²SCAN+rVV10. Its own record lists doubts.", "r²SCAN+rVV10": -0.52, "RPBE": -0.33, "PBEsol": -0.47}, {"member": "Si(111), with one CH₃ on each top Si atom", "note": "A cluster on top may be only metastable, and bindings can't be compared between metals here. Its own record lists doubts.", "r²SCAN+rVV10": 1.79, "PBEsol": 1.8, "rev-vdW-DF2": 1.55}, {"member": "Si(111), with one H on each top Si atom", "note": "A reacted structure lies 2.6 eV lower in r²SCAN+rVV10. Its own record lists doubts.", "r²SCAN+rVV10": 1.76, "rev-vdW-DF2": 1.49}, {"member": "Ta(110)", "r²SCAN+rVV10": -0.57, "RPBE": -0.47, "PBEsol": -0.46}, {"member": "Ti(0001)", "note": "Its own record lists doubts.", "PBEsol": -0.4, "r²SCAN+rVV10": -0.31, "RPBE": -0.36}, {"member": "TiN(111), with a full layer of F in the places of the next N", "note": "A reacted structure lies 4.8 eV lower in r²SCAN+rVV10. Its own record lists doubts.", "r²SCAN+rVV10": 1.76, "RPBE": 1.48, "PBEsol": 1.77}, {"member": "TiN(111), with a full layer of NH in the places of the next N", "note": "A reacted structure lies 2.7 eV lower in r²SCAN+rVV10. Its own record lists doubts.", "r²SCAN+rVV10": 0.45, "RPBE": 0.47, "PBEsol": 0.37}, {"member": "TiN(111), with a full layer of O in the places of the next N", "note": "Its flat form's atoms differ in height by 1.0 Å, so that form isn't a level layer. Its own record lists doubts.", "r²SCAN+rVV10": 0.23, "RPBE": 0.28, "PBEsol": 0.24}, {"member": "W(110)", "r²SCAN+rVV10": -0.88, "RPBE": -0.73, "PBEsol": -0.78}, {"member": "a free monolayer of MoS₂, with one top S in 16 missing", "note": "Its flat form's atoms differ in height by 1.9 Å, so that form isn't a level layer. Its own record lists doubts.", "r²SCAN+rVV10": 0.88, "PBEsol": 0.81, "rev-vdW-DF2": 0.69}, {"member": "bare C54-TiSi₂(001)", "note": "Its own record lists doubts.", "r²SCAN+rVV10": -0.05, "RPBE": 0.0, "PBEsol": -0.03}, {"member": "bare CoSi₂(111), ending in a Si–Co–Si trilayer", "note": "Its flat form's atoms differ in height by 0.8 Å, so that form isn't a level layer.", "r²SCAN+rVV10": -0.36, "RPBE": -0.19}, {"member": "bare GaAs(110)", "note": "Its flat form's atoms differ in height by 1.4 Å, so that form isn't a level layer. Its own record lists doubts.", "r²SCAN+rVV10": 0.73, "PBEsol": 0.73, "rev-vdW-DF2": 0.59}, {"member": "bare GaN(10-10)", "note": "Its own record lists doubts.", "r²SCAN+rVV10": 0.0, "PBEsol": 0.11, "rev-vdW-DF2": -0.17}, {"member": "bare Ge(100), with buckled dimers (p(2×2))", "note": "Its flat form's atoms differ in height by 0.9 Å, so that form isn't a level layer. Its own record lists doubts.", "r²SCAN+rVV10": 0.18, "PBEsol": 0.24, "rev-vdW-DF2": 0.15}, {"member": "bare InP(110)", "note": "Its flat form's atoms differ in height by 1.3 Å, so that form isn't a level layer. Its own record lists doubts.", "r²SCAN+rVV10": 0.65, "PBEsol": 0.68, "rev-vdW-DF2": 0.49}, {"member": "bare MgO(100)", "note": "Its own record lists doubts.", "r²SCAN+rVV10": 1.12, "PBEsol": 1.13, "rev-vdW-DF2": 1.01}, {"member": "bare RuAl(110)", "note": "Its own record lists doubts.", "PBEsol": -0.74, "r²SCAN+rVV10": -0.81, "RPBE": -0.61}, {"member": "bare RuO₂(110)", "note": "Its flat form's atoms differ in height by 1.0 Å, so that form isn't a level layer. A reacted structure lies 4.5 eV lower in PBEsol. Its own record lists doubts.", "PBEsol": -0.96, "r²SCAN+rVV10": -1.21, "RPBE": -0.89}, {"member": "bare Si(100), with buckled dimers (p(2×2))", "note": "Its flat form's atoms differ in height by 1.0 Å, so that form isn't a level layer. In rev-vdW-DF2 its lone adatom is another, from a wider search. Its own record lists doubts.", "r²SCAN+rVV10": -0.15, "PBEsol": -0.03, "rev-vdW-DF2": -0.17}, {"member": "bare TaC(100)", "note": "Its own record lists doubts.", "r²SCAN+rVV10": 0.1, "RPBE": 0.17, "PBEsol": 0.11}, {"member": "bare TiC(100)", "note": "Its own record lists doubts.", "RPBE": 0.14, "PBEsol": 0.03}, {"member": "bare TiN(100)", "note": "Its own record lists doubts.", "r²SCAN+rVV10": 0.33, "RPBE": 0.49, "PBEsol": 0.37}, {"member": "bare TiN(111), ending in Ti", "note": "Its own record lists doubts.", "r²SCAN+rVV10": -0.63, "RPBE": -0.58}, {"member": "bare WC(0001), ending in W", "note": "In PBEsol and RPBE a structure is from another search. Its own record lists doubts.", "r²SCAN+rVV10": -0.65, "RPBE": -0.52}, {"member": "bare ZrN(100)", "note": "Its own record lists doubts.", "r²SCAN+rVV10": -0.01, "RPBE": 0.2, "PBEsol": 0.11}, {"member": "bare cubic TaN(100), distorted", "note": "Its own record lists doubts.", "PBEsol": 0.19, "r²SCAN+rVV10": 0.16, "RPBE": 0.34}, {"member": "bare monoclinic HfO₂(-111)", "note": "Its flat form's atoms differ in height by 1.1 Å, so that form isn't a level layer. Its own record lists doubts.", "r²SCAN+rVV10": 0.77, "PBEsol": 0.84, "rev-vdW-DF2": 0.71}, {"member": "bare rutile TiO₂(110)", "note": "The cluster that the energies use lies wholly beneath the slab's top layer, so they say nothing of how the metal binds to this surface or wets it. Its own record lists doubts.", "r²SCAN+rVV10": -0.87, "PBEsol": -0.73}, {"member": "bare tetragonal W₂N(001), of the β-Mo₂N type", "note": "Its own record lists doubts.", "PBEsol": -0.76, "r²SCAN+rVV10": -0.85, "RPBE": -0.53}, {"member": "bare α-Al₂O₃(0001)", "note": "Its flat form's atoms differ in height by 1.9 Å, so that form isn't a level layer.", "r²SCAN+rVV10": 0.44, "PBEsol": 0.53, "rev-vdW-DF2": 0.34}, {"member": "bare β-Mo₂N(001)", "note": "Its own record lists doubts.", "PBEsol": -0.55, "r²SCAN+rVV10": -0.57, "RPBE": -0.29}, {"member": "bare β-Si₃N₄(0001)", "note": "Its own record lists doubts.", "r²SCAN+rVV10": -0.76, "PBEsol": -0.69, "rev-vdW-DF2": -0.87}, {"member": "bare θ-TaN(0001), ending in Ta", "note": "Its own record lists doubts.", "PBEsol": -0.81, "r²SCAN+rVV10": -0.89, "RPBE": -0.76}, {"member": "graphene", "note": "Its own record lists doubts.", "r²SCAN+rVV10": 1.76, "PBEsol": 1.74, "rev-vdW-DF2": 1.52}, {"member": "hydroxylated monoclinic HfO₂(-111), with 2.3 terminal OH and 2.3 bridging OH per nm²", "note": "Its own record lists doubts.", "r²SCAN+rVV10": 0.95, "PBEsol": 1.04, "rev-vdW-DF2": 0.86}, {"member": "hydroxylated α-Al₂O₃(0001), with 15.3 bridging OH per nm²", "note": "A reacted structure lies 1.0 eV lower in r²SCAN+rVV10. In PBEsol its lone adatom is another, from a wider search. Its own record lists doubts.", "r²SCAN+rVV10": 1.24, "PBEsol": 1.27, "rev-vdW-DF2": 1.07}, {"member": "monolayer 1T-HfS₂", "note": "Its own record lists doubts.", "r²SCAN+rVV10": 1.28, "PBEsol": 1.02, "rev-vdW-DF2": 0.94}, {"member": "monolayer 1T-PtSe₂", "note": "Its flat form's atoms differ in height by 1.0 Å, so that form isn't a level layer. A reacted structure lies 6.3 eV lower in r²SCAN+rVV10. Its own record lists doubts.", "r²SCAN+rVV10": 1.21, "PBEsol": 1.16, "rev-vdW-DF2": 0.99}, {"member": "monolayer 1T-SnS₂", "note": "A reacted structure lies 7.0 eV lower in r²SCAN+rVV10. Its own record lists doubts.", "r²SCAN+rVV10": 0.93, "PBEsol": 0.76, "rev-vdW-DF2": 0.5}, {"member": "monolayer MoSe₂", "r²SCAN+rVV10": 1.56, "PBEsol": 1.48, "rev-vdW-DF2": 1.3}, {"member": "monolayer MoS₂", "note": "Its own record lists doubts.", "r²SCAN+rVV10": 1.5, "PBEsol": 1.44, "rev-vdW-DF2": 1.24}, {"member": "monolayer MoTe₂", "note": "Its own record lists doubts.", "r²SCAN+rVV10": 1.53, "PBEsol": 1.45, "rev-vdW-DF2": 1.29}, {"member": "monolayer WSe₂", "note": "Its own record lists doubts.", "r²SCAN+rVV10": 1.63, "PBEsol": 1.56, "rev-vdW-DF2": 1.37}, {"member": "monolayer WS₂", "note": "Its own record lists doubts.", "r²SCAN+rVV10": 1.61, "PBEsol": 1.54, "rev-vdW-DF2": 1.35}, {"member": "monolayer h-BN", "r²SCAN+rVV10": 1.76, "PBEsol": 1.79, "rev-vdW-DF2": 1.52}, {"member": "α-cristobalite SiO₂(101) with 2.4 OSiMe₃ and 2.4 OH per nm²", "note": "Its flat form's atoms differ in height by 1.0 Å, so that form isn't a level layer. Its heaped form reaches 3.7 Å deeper than the flat one, into the surface or a hollow of it, and so isn't a mound on top. A reacted structure lies 1.3 eV lower in r²SCAN+rVV10. Its own record lists doubts.", "r²SCAN+rVV10": 1.72, "PBEsol": 1.76, "rev-vdW-DF2": 1.5}, {"member": "α-cristobalite SiO₂(101) with 4.9 F per nm²", "note": "Its flat form's atoms differ in height by 0.8 Å, so that form isn't a level layer. A reacted structure lies 1.3 eV lower in r²SCAN+rVV10. Its own record lists doubts.", "r²SCAN+rVV10": 1.81, "PBEsol": 1.83, "rev-vdW-DF2": 1.58}, {"member": "α-cristobalite SiO₂(101) with 4.9 single silanols per nm²", "note": "A reacted structure lies 0.3 eV lower in r²SCAN+rVV10. Its own record lists doubts.", "r²SCAN+rVV10": 1.64, "PBEsol": 1.64, "rev-vdW-DF2": 1.44}, {"member": "β-Si₃N₄(10-10) with 4.5 NH₂ and 4.5 NH per nm²", "note": "Its flat form's atoms differ in height by 1.2 Å, so that form isn't a level layer. Its own record lists doubts.", "r²SCAN+rVV10": 1.3, "PBEsol": 1.34, "rev-vdW-DF2": 1.13}, {"member": "θ-TaN(0001), with a full layer of NH in the places of the next N", "note": "Its flat form's atoms differ in height by 0.9 Å, so that form isn't a level layer. A reacted structure lies 1.8 eV lower in PBEsol. Its own record lists doubts.", "PBEsol": 0.5, "r²SCAN+rVV10": 0.36, "RPBE": 0.55}]}]}